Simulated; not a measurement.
{"formula": "BiAuO3", "space_group": "Pbcm", "property": "effective masses", "method": {"name": "r²SCAN without spin–orbit coupling or phonons, as the bare bands' conductivity masses, averaged over each edge's carriers at 300 K", "program": "The DFT code and BoltzTraP2 26.3.1"}, "notes": ["A carrier's mass is the harmonic mean over directions.", "The distance to the next band is the least at one k-point, among the states within 0.1 eV of the edge.", "Spin–orbit coupling on its heavy atoms can change the masses markedly.", "Coordinates of k are in the reciprocal axes of the conventional cell."], "caution": "Some of these results are doubtful; see the notes after them.", "values": {"electron_mass_mₑ": 0.96, "electron_masses_by_direction_mₑ": {"along c": 0.68, "along b": 0.77, "along a": 2.7}, "electron_density_of_states_mass_mₑ": 1.7, "effective_density_of_conduction_states_at_300_K_per_cm3": 5.6e+19, "conduction_bottom_at": "zone-boundary point k = (0, 0, 0.5)", "distance_to_the_next_conduction_band_eV": 0.0, "hole_mass_mₑ": 0.95, "hole_masses_by_direction_mₑ": {"along b": 0.56, "along c": 1.0, "along a": 2.5}, "hole_density_of_states_mass_mₑ": 1.1, "effective_density_of_valence_states_at_300_K_per_cm3": 2.9e+19, "valence_top_at": "Γ", "distance_to_the_next_valence_band_eV": 0.71}, "structure": {"cell": {"a": 4.057, "b": 13.06, "c": 5.599}, "sites": [["Bi", "4d", 0.2044, 0.0765, 0.25], ["Au", "4d", 0.4119, 0.8293, 0.25], ["O", "4c", 0.3461, 0.25, 0], ["O", "8e", 0.2299, 0.5732, 0.5109]], "relaxed_in": "r²SCAN", "starting_structure": "a guess, made by putting other elements into another crystal's structure, and relaxing or resizing it with learned potentials"}, "ground_state": {"method": "r²SCAN", "program": "dft", "energy_above_hull_meV_per_atom": 5, "magnetic_order": "none"}, "notes_on_the_results": {"notes": ["Two bands meet at the conduction bottom.", "The gap of these bands, 0.99 eV, is well under HSE06's with spin–orbit coupling, 1.82, so their edges may be other states than the real ones, or have other shapes.", "The remaining notes are on the crystal's structure and ground state.", "In our tests on compounds of Rh, Ir, Pd, Pt or Au with oxygen or a halogen, so narrow a gap in r²SCAN was typically 45 to 65% narrower than HSE06's, which may itself be too wide."], "on_the_method": {"known_error": "These bands' gap is far from HSE06's, which our tests don't cover, and a light band's mass can then be off by a factor of two or more."}}, "run_times": {"this_property": ["r²SCAN single point with band energies, 6 runs (20 atoms, 32 k-points): from 10 s (bands at 48 k-points) to 29 s (bands at 269 k-points) on 16 vCPUs (AMD EPYC), summing to 1.9 min.", "r²SCAN single point with band energies (20 atoms, 32 k-points, bands at 1 k-point): 12 s on 4 vCPUs (AMD EPYC).", "BoltzTraP2, band interpolation and Boltzmann transport (20 atoms, 6 bands, 614 irreducible k-points): 22 s on 4 vCPUs (AMD EPYC).", "Together these used 33 vCPU-minutes."]}}